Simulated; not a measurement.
{"series": "Diffusion of the Si interstitial along grain boundaries of CoSi2 (fluorite)", "what_changes": "the boundary", "about": "These values are gathered from the members' own records, and the series may have further members that aren't given here. A pair of members is compared in the methods that have both. The methods disagree on it if two put it in opposite orders, each by more than any stated margin, and it's otherwise too close to tell if one is within that margin. Signs are counted likewise. A percentage is null where the mean size is within the margin. Agreement between methods doesn't show that they're right.", "quantities": [{"quantity": "migration barrier in the easiest direction, in eV", "methods_and_checks": ["r²SCAN forms and saddles in the DFT code, from a learned potential's search, with the other methods as single points on those structures, scaled to their own lattices. They're at 0 K, with one defect in a small periodic cell. Each migration barrier counts from the lowest state in its own cell, so a boundary that binds the mover can have a higher one than the crystal and still carry more. A migration barrier leaves out the cost of forming the defect. Antisites weren't sought beside a guest, while one of the host's own defects stands for any small group that was found with that atom less or more. Too few measurements could be compared to pass or fail our migration barriers in conducting compounds. The mean error of r²SCAN was 1.56 eV for 3 loosely measured activation energies of guests in films of TiN (205% of their size, with all of ours too high). Such measurements disagree widely, and a film may have open gaps between its grains. "], "members": [{"member": "Σ3 (112)[1-10] symmetric tilt boundary", "note": "At the boundary its lowest form is Si on Co and what that has displaced, which in r²SCAN is 0.31 eV under the lowest listed one with no antisite. In the perfect crystal its lowest form is Si on Co and what that has displaced, which in r²SCAN is 0.97 eV under the lowest listed one with no antisite. For the Si interstitial, at the boundary: its lowest form has an atom on another element's site, and might come apart.", "r²SCAN": 0.69, "PBEsol": 0.44, "RPBE": 0.48}, {"member": "Σ9 (221)[1-10] symmetric tilt boundary", "note": "In the perfect crystal its lowest form is Si on Co and what that has displaced, which in r²SCAN is 0.97 eV under the lowest listed one with no antisite.", "r²SCAN": 0.73, "PBEsol": 0.73, "RPBE": 0.6}, {"member": "Σ11 (113)[1-10] symmetric tilt boundary", "note": "In the perfect crystal its lowest form is Si on Co and what that has displaced, which in r²SCAN is 0.97 eV under the lowest listed one with no antisite. For the Si interstitial, at the boundary: its highest hop along [1-10] moves 3 atoms at once, by 7.7 Å in all, in a cell only 8.4 Å wide, so its barrier may depend on that width.", "r²SCAN": 1.36, "PBEsol": 1.11, "RPBE": 1.12}, {"member": "Σ5 (310)[001] symmetric tilt boundary", "note": "At the boundary its lowest form is Si on Co and what that has displaced, which in r²SCAN is 0.06 eV under the lowest listed one with no antisite. In the perfect crystal its lowest form is Si on Co and what that has displaced, which in r²SCAN is 0.97 eV under the lowest listed one with no antisite. For the Si interstitial, at the boundary: its lowest form has an atom on another element's site, and might come apart. For the Si interstitial, at the boundary: its route along [001] passes a form with an atom on another element's site, and such routes weren't sought systematically.", "r²SCAN": 1.39, "PBEsol": 1.46, "RPBE": 1.21}], "agreement": {"margin": 0.05, "all methods": {"on_each_member's_sign": {"agree": 4, "disagree": 0}, "on_each_pair's_order": {"agree": 4, "disagree": 0, "too_close_to_tell": 2}}, "PBEsol against r²SCAN": {"on_each_member's_sign": {"agree": 4, "disagree": 0}, "on_each_pair's_order": {"agree": 4, "disagree": 0, "too_close_to_tell": 2}, "mean_difference": -0.107, "mean_absolute_difference_as_percent_of_the_mean_size": 13.7, "mean_absolute_difference_in_changes_between_members_as_percent_of_their_mean_size": 44.3}, "RPBE against r²SCAN": {"on_each_member's_sign": {"agree": 4, "disagree": 0}, "on_each_pair's_order": {"agree": 4, "disagree": 0, "too_close_to_tell": 2}, "mean_difference": -0.19, "mean_absolute_difference_as_percent_of_the_mean_size": 18.2, "mean_absolute_difference_in_changes_between_members_as_percent_of_their_mean_size": 13.2}}}, {"quantity": "segregation energy of the lowest state, in eV (negative where it's bound)", "methods_and_checks": ["r²SCAN forms and saddles in the DFT code, from a learned potential's search, with the other methods as single points on those structures, scaled to their own lattices. They're at 0 K, with one defect in a small periodic cell. Each migration barrier counts from the lowest state in its own cell, so a boundary that binds the mover can have a higher one than the crystal and still carry more. A migration barrier leaves out the cost of forming the defect. Antisites weren't sought beside a guest, while one of the host's own defects stands for any small group that was found with that atom less or more. Too few measurements could be compared to pass or fail our migration barriers in conducting compounds. The mean error of r²SCAN was 1.56 eV for 3 loosely measured activation energies of guests in films of TiN (205% of their size, with all of ours too high). Such measurements disagree widely, and a film may have open gaps between its grains. The perfect crystal's energy, from which a segregation energy counts, is corrected to a cell of 324 sites, by r²SCAN's change there, in every method. "], "members": [{"member": "Σ3 (112)[1-10] symmetric tilt boundary", "note": "At the boundary its lowest form is Si on Co and what that has displaced, which in r²SCAN is 0.31 eV under the lowest listed one with no antisite. In the perfect crystal its lowest form is Si on Co and what that has displaced, which in r²SCAN is 0.97 eV under the lowest listed one with no antisite. For the Si interstitial, at the boundary: its lowest form has an atom on another element's site, and might come apart. For the Si interstitial, in the perfect crystal: its lowest form has an atom on another element's site, and might come apart.", "r²SCAN": 0.1, "PBEsol": -0.09, "RPBE": -0.02}, {"member": "Σ9 (221)[1-10] symmetric tilt boundary", "note": "In the perfect crystal its lowest form is Si on Co and what that has displaced, which in r²SCAN is 0.97 eV under the lowest listed one with no antisite. For the Si interstitial, in the perfect crystal: its lowest form has an atom on another element's site, and might come apart.", "r²SCAN": -0.19, "PBEsol": -0.41, "RPBE": -0.31}, {"member": "Σ11 (113)[1-10] symmetric tilt boundary", "note": "In the perfect crystal its lowest form is Si on Co and what that has displaced, which in r²SCAN is 0.97 eV under the lowest listed one with no antisite. For the Si interstitial, at the boundary: its highest hop along [1-10] moves 3 atoms at once, by 7.7 Å in all, in a cell only 8.4 Å wide, so its barrier may depend on that width. For the Si interstitial, in the perfect crystal: its lowest form has an atom on another element's site, and might come apart.", "r²SCAN": 0.11, "PBEsol": -0.06, "RPBE": -0.13}, {"member": "Σ5 (310)[001] symmetric tilt boundary", "note": "At the boundary its lowest form is Si on Co and what that has displaced, which in r²SCAN is 0.06 eV under the lowest listed one with no antisite. In the perfect crystal its lowest form is Si on Co and what that has displaced, which in r²SCAN is 0.97 eV under the lowest listed one with no antisite. For the Si interstitial, at the boundary: its lowest form has an atom on another element's site, and might come apart. For the Si interstitial, at the boundary: its route along [001] passes a form with an atom on another element's site, and such routes weren't sought systematically. For the Si interstitial, in the perfect crystal: its lowest form has an atom on another element's site, and might come apart.", "r²SCAN": -1.19, "PBEsol": -1.26, "RPBE": -1.05}], "agreement": {"margin": 0.05, "all methods": {"on_each_member's_sign": {"agree": 2, "disagree": 2}, "on_each_pair's_order": {"agree": 5, "disagree": 0, "too_close_to_tell": 1}}, "PBEsol against r²SCAN": {"on_each_member's_sign": {"agree": 2, "disagree": 2}, "on_each_pair's_order": {"agree": 5, "disagree": 0, "too_close_to_tell": 1}, "mean_difference": -0.163, "mean_absolute_difference_as_percent_of_the_mean_size": 40.9, "mean_absolute_difference_in_changes_between_members_as_percent_of_their_mean_size": 11.2}, "RPBE against r²SCAN": {"on_each_member's_sign": {"agree": 2, "disagree": 1, "too_close_to_tell": 1}, "on_each_pair's_order": {"agree": 5, "disagree": 0, "too_close_to_tell": 1}, "mean_difference": -0.085, "mean_absolute_difference_as_percent_of_the_mean_size": 39.0, "mean_absolute_difference_in_changes_between_members_as_percent_of_their_mean_size": 27.2}}}, {"quantity": "migration barrier in the easiest direction less the perfect crystal's, in eV", "methods_and_checks": ["r²SCAN forms and saddles in the DFT code, from a learned potential's search, with the other methods as single points on those structures, scaled to their own lattices. They're at 0 K, with one defect in a small periodic cell. Each migration barrier counts from the lowest state in its own cell, so a boundary that binds the mover can have a higher one than the crystal and still carry more. A migration barrier leaves out the cost of forming the defect. Antisites weren't sought beside a guest, while one of the host's own defects stands for any small group that was found with that atom less or more. Too few measurements could be compared to pass or fail our migration barriers in conducting compounds. The mean error of r²SCAN was 1.56 eV for 3 loosely measured activation energies of guests in films of TiN (205% of their size, with all of ours too high). Such measurements disagree widely, and a film may have open gaps between its grains. "], "members": [{"member": "Σ3 (112)[1-10] symmetric tilt boundary", "note": "At the boundary its lowest form is Si on Co and what that has displaced, which in r²SCAN is 0.31 eV under the lowest listed one with no antisite. In the perfect crystal its lowest form is Si on Co and what that has displaced, which in r²SCAN is 0.97 eV under the lowest listed one with no antisite. For the Si interstitial, at the boundary: its lowest form has an atom on another element's site, and might come apart. For the Si interstitial, in the perfect crystal: its lowest form has an atom on another element's site, and might come apart.", "r²SCAN": -2.34, "PBEsol": -2.34, "RPBE": -2.14}, {"member": "Σ9 (221)[1-10] symmetric tilt boundary", "note": "In the perfect crystal its lowest form is Si on Co and what that has displaced, which in r²SCAN is 0.97 eV under the lowest listed one with no antisite. For the Si interstitial, in the perfect crystal: its lowest form has an atom on another element's site, and might come apart.", "r²SCAN": -2.3, "PBEsol": -2.05, "RPBE": -2.01}, {"member": "Σ11 (113)[1-10] symmetric tilt boundary", "note": "In the perfect crystal its lowest form is Si on Co and what that has displaced, which in r²SCAN is 0.97 eV under the lowest listed one with no antisite. For the Si interstitial, at the boundary: its highest hop along [1-10] moves 3 atoms at once, by 7.7 Å in all, in a cell only 8.4 Å wide, so its barrier may depend on that width. For the Si interstitial, in the perfect crystal: its lowest form has an atom on another element's site, and might come apart.", "r²SCAN": -1.67, "PBEsol": -1.67, "RPBE": -1.49}, {"member": "Σ5 (310)[001] symmetric tilt boundary", "note": "At the boundary its lowest form is Si on Co and what that has displaced, which in r²SCAN is 0.06 eV under the lowest listed one with no antisite. In the perfect crystal its lowest form is Si on Co and what that has displaced, which in r²SCAN is 0.97 eV under the lowest listed one with no antisite. For the Si interstitial, at the boundary: its lowest form has an atom on another element's site, and might come apart. For the Si interstitial, at the boundary: its route along [001] passes a form with an atom on another element's site, and such routes weren't sought systematically. For the Si interstitial, in the perfect crystal: its lowest form has an atom on another element's site, and might come apart.", "r²SCAN": -1.64, "PBEsol": -1.32, "RPBE": -1.4}], "agreement": {"margin": 0.05, "all methods": {"on_each_member's_sign": {"agree": 4, "disagree": 0}, "on_each_pair's_order": {"agree": 4, "disagree": 0, "too_close_to_tell": 2}}, "PBEsol against r²SCAN": {"on_each_member's_sign": {"agree": 4, "disagree": 0}, "on_each_pair's_order": {"agree": 4, "disagree": 0, "too_close_to_tell": 2}, "mean_difference": 0.142, "mean_absolute_difference_as_percent_of_the_mean_size": 7.2, "mean_absolute_difference_in_changes_between_members_as_percent_of_their_mean_size": 44.3}, "RPBE against r²SCAN": {"on_each_member's_sign": {"agree": 4, "disagree": 0}, "on_each_pair's_order": {"agree": 4, "disagree": 0, "too_close_to_tell": 2}, "mean_difference": 0.227, "mean_absolute_difference_as_percent_of_the_mean_size": 11.4, "mean_absolute_difference_in_changes_between_members_as_percent_of_their_mean_size": 13.6}}}, {"quantity": "activation energy of that mover's dilute flux in the easiest direction less the perfect crystal's, in eV (with the segregation energy counted)", "methods_and_checks": ["r²SCAN forms and saddles in the DFT code, from a learned potential's search, with the other methods as single points on those structures, scaled to their own lattices. They're at 0 K, with one defect in a small periodic cell. Each migration barrier counts from the lowest state in its own cell, so a boundary that binds the mover can have a higher one than the crystal and still carry more. A migration barrier leaves out the cost of forming the defect. Antisites weren't sought beside a guest, while one of the host's own defects stands for any small group that was found with that atom less or more. Too few measurements could be compared to pass or fail our migration barriers in conducting compounds. The mean error of r²SCAN was 1.56 eV for 3 loosely measured activation energies of guests in films of TiN (205% of their size, with all of ours too high). Such measurements disagree widely, and a film may have open gaps between its grains. The perfect crystal's energy, from which a segregation energy counts, is corrected to a cell of 324 sites, by r²SCAN's change there, in every method. "], "members": [{"member": "Σ3 (112)[1-10] symmetric tilt boundary", "note": "At the boundary its lowest form is Si on Co and what that has displaced, which in r²SCAN is 0.31 eV under the lowest listed one with no antisite. In the perfect crystal its lowest form is Si on Co and what that has displaced, which in r²SCAN is 0.97 eV under the lowest listed one with no antisite. For the Si interstitial, at the boundary: its lowest form has an atom on another element's site, and might come apart. For the Si interstitial, in the perfect crystal: its lowest form has an atom on another element's site, and might come apart.", "r²SCAN": -2.25, "PBEsol": -2.43, "RPBE": -2.16}, {"member": "Σ9 (221)[1-10] symmetric tilt boundary", "note": "In the perfect crystal its lowest form is Si on Co and what that has displaced, which in r²SCAN is 0.97 eV under the lowest listed one with no antisite. For the Si interstitial, in the perfect crystal: its lowest form has an atom on another element's site, and might come apart.", "r²SCAN": -2.49, "PBEsol": -2.47, "RPBE": -2.32}, {"member": "Σ11 (113)[1-10] symmetric tilt boundary", "note": "In the perfect crystal its lowest form is Si on Co and what that has displaced, which in r²SCAN is 0.97 eV under the lowest listed one with no antisite. For the Si interstitial, at the boundary: its highest hop along [1-10] moves 3 atoms at once, by 7.7 Å in all, in a cell only 8.4 Å wide, so its barrier may depend on that width. For the Si interstitial, in the perfect crystal: its lowest form has an atom on another element's site, and might come apart.", "r²SCAN": -1.56, "PBEsol": -1.73, "RPBE": -1.63}, {"member": "Σ5 (310)[001] symmetric tilt boundary", "note": "At the boundary its lowest form is Si on Co and what that has displaced, which in r²SCAN is 0.06 eV under the lowest listed one with no antisite. In the perfect crystal its lowest form is Si on Co and what that has displaced, which in r²SCAN is 0.97 eV under the lowest listed one with no antisite. For the Si interstitial, at the boundary: its lowest form has an atom on another element's site, and might come apart. For the Si interstitial, at the boundary: its route along [001] passes a form with an atom on another element's site, and such routes weren't sought systematically. For the Si interstitial, in the perfect crystal: its lowest form has an atom on another element's site, and might come apart.", "r²SCAN": -2.83, "PBEsol": -2.59, "RPBE": -2.45}], "agreement": {"margin": 0.05, "all methods": {"on_each_member's_sign": {"agree": 4, "disagree": 0}, "on_each_pair's_order": {"agree": 5, "disagree": 0, "too_close_to_tell": 1}}, "PBEsol against r²SCAN": {"on_each_member's_sign": {"agree": 4, "disagree": 0}, "on_each_pair's_order": {"agree": 5, "disagree": 0, "too_close_to_tell": 1}, "mean_difference": -0.0225, "mean_absolute_difference_as_percent_of_the_mean_size": 6.7, "mean_absolute_difference_in_changes_between_members_as_percent_of_their_mean_size": 35.8}, "RPBE against r²SCAN": {"on_each_member's_sign": {"agree": 4, "disagree": 0}, "on_each_pair's_order": {"agree": 6, "disagree": 0}, "mean_difference": 0.143, "mean_absolute_difference_as_percent_of_the_mean_size": 7.8, "mean_absolute_difference_in_changes_between_members_as_percent_of_their_mean_size": 35.3}}}]}